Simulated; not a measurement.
{"formula": "Ra2H2S", "space_group": "P-3m1", "property": "band gap", "method": {"name": "HSE06, without phonons or spin–orbit coupling, but for the values that name the coupling", "program": "dft", "known_error": "In our tests on 150 semiconductors to which it gave 1 to 4 eV, HSE06 missed the measured gap by 0.3 eV on average, and was up to about 1 eV too narrow in ionic ones."}, "notes": ["The change that spin–orbit coupling makes to the gap is from HSE06 made self-consistent with it.", "The remaining notes are on the crystal's structure and ground state.", "Nearly all the compounds of Ra from which the hull is built are copies of like elements' compounds, so a missing competing phase is likelier than usual."], "structure": {"cell": {"a": 4.632, "c": 7.55}, "sites": [["Ra", "2d", "1/3", "2/3", 0.2505], ["H", "2d", "1/3", "2/3", 0.622], ["S", "1a", 0, 0, 0]], "relaxed_in": "r²SCAN+rVV10", "starting_structure": "a guess, made by putting other elements into another crystal's structure, with its cell estimated from like compounds, by learned potentials and a fit to DFT's volumes"}, "values": {"band_gap_eV": 3.3, "gap_type": "indirect", "valence_top_at": "Γ", "conduction_bottom_at": "M", "least_direct_gap_eV": 3.35, "least_direct_gap_at": "M", "band_gap_with_spin_orbit_eV": 3.26, "gap_type_with_spin_orbit": "direct, or nearly so", "least_direct_gap_with_spin_orbit_eV": 3.26}, "ground_state": {"method": "r²SCAN+rVV10", "program": "dft", "energy_above_hull_meV_per_atom": 28, "band_gap_eV": 2.56, "band_gap_with_spin_orbit_eV": 2.51, "magnetic_order": "none"}, "run_times": {"this_property": ["HSE06 single point with band energies (5 atoms, 75 k-points, bands at 7 k-points): 21 s on 16 vCPUs (Intel Xeon).", "HSE06 single point (5 atoms, 36 k-points): 8 s on 16 vCPUs (Intel Xeon).", "HSE06+SOC single point (5 atoms, 36 k-points): 2.8 min on 16 vCPUs (Intel Xeon).", "Together these used 53 vCPU-minutes."]}}